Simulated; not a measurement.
{"property": "energy of slip along a plane", "host": "Zn", "host_structure": "hcp", "slip": "slip by 1/3[2 -1 -1 0] on (0 0 0 1)", "series": ["The slip by 1/3[2 -1 -1 0] on (0 0 0 1) in hcp crystals", "Slip in hcp Zn"], "definition": "It's the generalised stacking-fault energy: the excess over the perfect crystal, for each unit of area, as the crystal above a plane slips on that below. Its highest value is the unstable fault energy, and isn't a dislocation's Peierls barrier. On the straight path the atoms and the cell relax only along the normal. Its second half mirrors its first. On the free path they also relax sideways, at right angles to the vector. No atom relaxes along the vector, and the plane keeps its smallest cell, so a lower route may exist.", "method": "r²SCAN, with plane waves and PAW, in a leaning periodic cell of 8 atoms with no vacuum, and one slip plane in its 20 Å. The learned potential PET-MAD mapped 99 shifts, up to 0.9 Å to either side of the straight path. Its lowest route gave the free path's starts. The plane waves faded out smoothly about a cutoff of 360 eV, with Gaussian smearing of 0.2 eV, and energies are taken to zero width. It was relaxed on 33×33×5 (generalised) k-points, and its energy is on 46×46×6 (generalised). The DFT code's search for lower electronic states ran on each final structure, and included magnetic ones. PBEsol, RPBE and LDA repeated the highest points as single points on r²SCAN's structures, at 300, 300 and 300 eV. The structures were scaled by 0.995 for PBEsol, 1.032 for RPBE and 0.981 for LDA, which brings the pure host to that functional's own volume. There is no spin–orbit coupling, and no vibration or temperature. Neighbours are listed out to 3.18 Å, or to 1.22 times the nearest one's distance if that is more.", "known_errors": "The energy of slip hasn't been checked against measurements. Cells half as long again moved six curves' tops by 0.3% on average. A search on a wider grid, with about four times the points, found no lower unbroken path for any of 20 curves drawn at random.", "geometry_r2SCAN": {"vector_in_the_printed_cells_ang": [-1.302, 2.255, 0.0], "its_length_ang": 2.604, "gap_between_the_atomic_planes_ang": 2.465}, "straight_path": {"highest_energy_mJ_per_m2": {"r2SCAN": 271, "PBEsol": 340, "RPBE": 208, "LDA": 350}, "agreement": "The methods agree on the sign. They span 142, or 49% of their mean size.", "its_share_of_the_vector": 0.5, "steepest_slope_r2SCAN_GPa": 3.67, "curve_r2SCAN": {"share_of_the_vector": [0.1, 0.2, 0.3, 0.4, 0.5], "energy_mJ_per_m2": [39.9, 130, 211, 256, 271], "restoring_stress_GPa": [2.82, 3.57, 2.33, 1.08, 0.0], "expansion_along_the_normal_ang": [0.04, 0.17, 0.34, 0.44, 0.47], "shortest_distance_across_the_plane_ang": ["Zn–Zn 2.81", "Zn–Zn 2.84", "Zn–Zn 2.94", "Zn–Zn 3.01", "Zn–Zn 3.03"]}, "at_the_highest_point_r2SCAN": {"on_the_coarser_mesh_mJ_per_m2": 270, "nearest_inequivalent_atoms": [{"element": "Zn", "height_ang": -3.97, "neighbours_ang": "6 Zn at 2.604, 3 Zn at 2.866, 3 Zn at 2.916", "bader_charge_e": -0.01}, {"element": "Zn", "height_ang": -1.47, "neighbours_ang": "6 Zn at 2.604, 3 Zn at 2.916, 1 Zn at 3.029", "bader_charge_e": 0.01}], "cell_ang": [[2.604, 0.0, 0.0], [1.302, 2.255, 0.0], [-0.651, 1.128, 20.188]], "atoms_ang": ["Zn 1.302 0.752 1.000", "Zn 2.604 1.504 3.454", "Zn 1.302 0.752 5.894", "Zn 2.604 1.504 8.392", "Zn 0.651 1.879 11.327", "Zn 1.953 2.631 13.825", "Zn 0.651 1.879 16.265", "Zn 1.953 2.631 18.718"]}}, "free_path": {"highest_energy_mJ_per_m2": {"r2SCAN": 159, "PBEsol": 164, "RPBE": 98.4, "LDA": 172}, "agreement": "The methods agree on the sign. They span 73.6, or 50% of their mean size.", "its_share_of_the_vector": 0.3, "curve_r2SCAN": {"share_of_the_vector": [0.1, 0.2, 0.3, 0.4, 0.5, 0.6, 0.7, 0.8, 0.9], "energy_mJ_per_m2": [38.9, 119, 159, 145, 125, 145, 159, 119, 38.9], "restoring_stress_GPa": [2.69, 2.73, 0.26, -1.11, 0.0, 1.11, -0.26, -2.73, -2.69], "expansion_along_the_normal_ang": [0.04, 0.13, 0.18, 0.19, 0.18, 0.19, 0.18, 0.13, 0.04], "move_to_the_side_ang": [-0.03, -0.15, -0.41, -0.65, -0.75, -0.65, -0.41, -0.15, -0.03], "shortest_distance_across_the_plane_ang": ["Zn–Zn 2.82", "Zn–Zn 2.86", "Zn–Zn 2.94", "Zn–Zn 2.92", "Zn–Zn 2.97", "Zn–Zn 2.92", "Zn–Zn 2.94", "Zn–Zn 2.86", "Zn–Zn 2.82"]}, "at_the_highest_point_r2SCAN": {"on_the_coarser_mesh_mJ_per_m2": 159, "nearest_inequivalent_atoms": [{"element": "Zn", "height_ang": -3.8, "neighbours_ang": "6 Zn at 2.604, 3 Zn at 2.879, 1 Zn at 2.897, 2 Zn at 2.911", "bader_charge_e": 0.0}, {"element": "Zn", "height_ang": -1.32, "neighbours_ang": "6 Zn at 2.604, 1 Zn at 2.897, 2 Zn at 2.911, 1 Zn at 2.936, 1 Zn at 2.941", "bader_charge_e": 0.0}, {"element": "Zn", "height_ang": 1.32, "neighbours_ang": "6 Zn at 2.604, 1 Zn at 2.892, 2 Zn at 2.910, 1 Zn at 2.936, 1 Zn at 2.941", "bader_charge_e": 0.0}, {"element": "Zn", "height_ang": 3.8, "neighbours_ang": "6 Zn at 2.604, 3 Zn at 2.878, 1 Zn at 2.892, 2 Zn at 2.910", "bader_charge_e": 0.0}], "cell_ang": [[2.604, 0.0, 0.0], [1.302, 2.255, 0.0], [-0.038, 0.88, 19.895]], "atoms_ang": ["Zn 1.304 0.753 1.137", "Zn 2.605 1.504 3.597", "Zn 1.303 0.753 6.052", "Zn 2.590 1.495 8.539", "Zn 1.282 1.642 11.170", "Zn 2.564 2.383 13.654", "Zn 1.266 1.633 16.108", "Zn 2.567 2.384 18.568"]}}, "perfect_crystal_r2SCAN": {"space_group": "P6_3/mmc (194)", "unstrained_cell_to_which_the_indices_refer": {"a_ang": 2.604, "b_ang": 2.604, "c_ang": 4.93, "alpha": 90.0, "beta": 90.0, "gamma": 120.0}, "bulk_modulus_at_fixed_shape_and_sites_GPa": 91, "atoms": [{"element": "Zn", "neighbours_ang": "6 Zn at 2.604, 6 Zn at 2.887", "bader_charge_e": 0.0}]}, "run_times": ["r²SCAN relaxation of the perfect crystal, in the DFT code (2 atoms): 13 s on 8 vCPUs (AMD EPYC).", "a search of paths of slip on the learned potential PET-MAD (6 atoms): 19 s on 16 vCPUs (AMD EPYC).", "r²SCAN single points of the perfect crystal, in the DFT code (8 atoms): 53 s on 8 vCPUs (AMD EPYC 9755).", "r²SCAN relaxations and single points along a slip, in the DFT code, 2 runs (8 atoms): 1,126 to 4,053 s each on 16 vCPUs (Intel Xeon Platinum 8488C).", "r²SCAN relaxations and single points along a slip, in the DFT code, in which at least one calculation stopped for want of memory (8 atoms): 9,116 s on 16 vCPUs (AMD EPYC 9755).", "PBEsol search for the perfect crystal's volume, in the DFT code (2 atoms): 23 s on 8 vCPUs (Intel Xeon).", "PBEsol single points on r²SCAN's structures, in the DFT code (8 atoms): 25 s on one H100.", "RPBE search for the perfect crystal's volume, in the DFT code (2 atoms): 33 s on 8 vCPUs (Intel Xeon).", "RPBE single points on r²SCAN's structures, in the DFT code (8 atoms): 26 s on one H100.", "LDA search for the perfect crystal's volume, in the DFT code (2 atoms): 23 s on 8 vCPUs (Intel Xeon).", "LDA single points on r²SCAN's structures, in the DFT code (8 atoms): 24 s on one H100."]}